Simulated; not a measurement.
{"formula": "Sr3PbTe4", "space_group": "Pmmm", "property": "band gap", "method": {"name": "HSE06, without phonons or spin–orbit coupling, but for the values that name the coupling", "program": "dft", "known_error": "In our tests on 56 compounds of Tl, Pb or Bi, HSE06 without spin–orbit coupling missed the measured gap by 0.5 eV on average, and was usually too wide."}, "notes": ["The change that spin–orbit coupling makes to the gap is from HSE06 made self-consistent with it.", "In our tests on 16 gaps under 4 eV, HSE06 with the coupling was 0.2 eV narrower than measured on average, and it can be 1 eV narrower in an ionic crystal.", "Coordinates of k are in the reciprocal axes of the conventional cell."], "values": {"band_gap_eV": 2.18, "gap_type": "direct", "valence_top_at": "zone-boundary point k = (0.5, 0.5, 0)", "conduction_bottom_at": "zone-boundary point k = (0.5, 0.5, 0)", "least_direct_gap_eV": 2.18, "band_gap_with_spin_orbit_eV": 1.79, "gap_type_with_spin_orbit": "indirect, but nearly direct", "least_direct_gap_with_spin_orbit_eV": 1.81}, "structure": {"cell": {"a": 4.687, "b": 6.623, "c": 9.388}, "sites": [["Sr", "1a", 0, 0, 0], ["Sr", "2t", 0.5, 0.5, 0.2515], ["Pb", "1c", 0, 0, 0.5], ["Te", "1e", 0, 0.5, 0], ["Te", "1g", 0, 0.5, 0.5], ["Te", "2s", 0.5, 0, 0.2538]], "relaxed_in": "r²SCAN+rVV10", "starting_structure": "a guess, made by putting other elements into another crystal's structure, and relaxing or resizing it with learned potentials"}, "ground_state": {"method": "r²SCAN+rVV10", "program": "dft", "energy_above_hull_meV_per_atom": 12, "band_gap_eV": 1.96, "band_gap_with_spin_orbit_eV": 1.49, "magnetic_order": "none"}, "run_times": {"this_property": ["HSE06 single point with band energies, 2 runs (8 atoms): 7 s (18 k-points, bands at 2 k-points) and 21 s (32 k-points, bands at 5 k-points) on 16 vCPUs.", "HSE06+SOC single point with band energies (8 atoms, 18 k-points, bands at 2 k-points): 37 s on 16 vCPUs (AMD EPYC).", "Together these used 17 vCPU-minutes."]}}